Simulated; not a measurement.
{"material": "F-43m SiGe(110) on Pn-3m Ag₂O(110)", "family": "junctions of semiconductors and insulators", "design": {"substrate": "Ag2O", "film": "SiGe", "fit": 1}, "method": "One abrupt interface between two stoichiometric slabs in vacuum, at 0 K, with the film strained to the substrate. Indices are on the axes of each space group's standard setting. Each crystal was relaxed beforehand in r²SCAN+rVV10 in VASP. The learned potential PET-MAD ranked its faces and endings, and with D3 chose the arrangement, and but for magnetic metals and some other magnets set the film's thinning and inner displacements and each slab's far face, which DFT holds as they are. r²SCAN+rVV10 in our DFT code (PAW, 480 eV, dipole correction) relaxed up to 6 Å on each side of the interface, and the same atoms of each slab alone, for up to three pairs of endings. The values are those of the pair with the highest work of separation less the cost of its two cuts, which is the potential's less what the bare slabs gain in DFT. Band edges are those of the unstrained bulk crystals in HSE06, plus any spin–orbit shift from r²SCAN in VASP, lined up by the atoms' potentials in each slab's middle, and followed to the interface along any field there.", "check_against_measurements": {"summary": "The valence offsets were compared with published measurements on 103 pairs, whatever face was measured, and the conduction offsets on 40, many of them derived from measured gaps. They were 0.91 and 0.93 eV off (root mean square). Half of the valence offsets were within 0.38 eV, but 19 missed by over 1 eV, and the worst by 3.9 eV. Sorted afterwards, those with a face that is said to be made neutral by a partly filled plane, or with a warning of a field, did no better than predicting no change, and those with a gap of over 6 eV were about 1.2 eV off. The work and the dipole are unchecked. About a fifth of the library was added after this comparison: most of its magnets, ordered alloys and semimetals, every crystal of over 24 atoms, and those with Pr, Nd or a noble gas.", "properties": {"valence offset": {"bar": "missed, with a mean error in a change of 0.92 eV, against a bar of 0.35 and 1.76 for predicting no change", "least_change_taken_as_resolved": "0.95 eV"}, "conduction offset": {"bar": "missed, with a mean error in a change of 0.70 eV, against a bar of 0.35 and 1.42 for predicting no change", "least_change_taken_as_resolved": "0.95 eV"}}}, "warnings": ["Nothing tests whether the two crystals would react, or whether this interface could be grown. Other faces, endings or oxygen contents can give very different values."], "caution": "Some of these results are doubtful; see the notes after them.", "substrate": {"formula": "Ag2O", "space_group": "Pn-3m", "lattice_lengths_A": [4.729, 4.729, 4.729], "face": "(110)", "cells_in_the_ending": 1, "outer_planes_before_relaxing": "Ag, Ag₂O₂ at 1.7 Å", "hse06_gap_eV": 1.03, "r2scan_rvv10_gap_without_spin_orbit_coupling_eV": 0.24, "spin_orbit_coupling_included": true, "bare_ionisation_energy_eV": 5.52, "bare_electron_affinity_eV": 4.49}, "film": {"formula": "SiGe", "space_group": "F-43m", "lattice_lengths_A": [5.53, 5.53, 5.53], "face": "(110)", "cells_in_the_ending": 1, "outer_planes_before_relaxing": "SiGe, SiGe at 2.0 Å", "note": "The lattice lengths are the unstrained crystal's, and the bare levels the strained film's.", "hse06_gap_eV": 1.01, "r2scan_rvv10_gap_without_spin_orbit_coupling_eV": 0.72, "spin_orbit_coupling_included": true, "bare_ionisation_energy_eV": 5.06, "bare_electron_affinity_eV": 4.05}, "fit": "3 cells of SiGe(110) on 2 of Ag₂O(110), with [1-1-2] along [1-10], in 63.2 Å² and 162 atoms; the film is strained by −1.3% and −1.3% in the plane and +0.9% along its normal", "values": {"valence_offset_eV": 0.78, "conduction_offset_eV": 0.76, "work_of_separation_J_per_m2": 2.8, "shortest_distance_across_A": 1.6, "interface_dipole_eV": 0.32, "alignment": "staggered (type II), with the lower conduction edge in Ag₂O and the higher valence edge in SiGe"}, "standard_errors": {"valence_offset_eV": 0.2, "conduction_offset_eV": 0.2, "interface_dipole_eV": 0.2}, "definitions": {"valence_offset_eV": "The film's valence edge less the substrate's.", "conduction_offset_eV": "The film's conduction edge less the substrate's.", "work_of_separation_J_per_m2": "The energy to part the interface into two relaxed slabs, with the film still strained.", "shortest_distance_across_A": "The shortest distance between an atom of the substrate and one of the film.", "interface_dipole_eV": "How far joining raises the film's levels against the substrate's, from where a common vacuum level puts them.", "standard_errors": "Rough allowances for tied endings, a field in a slab, charge in r²SCAN's bands or a semimetal's gap on the k-mesh. They aren't statistical, and leave out the method's own error."}, "search": ["the learned potential PET-MAD, with D3's dispersion, relaxed 32 placings, and has a work of separation of 2.82 J/m² for this one", "Ag₂O ends, before relaxing and in one cell of its face, in Ag, Ag₂O₂ at 1.7 Å", "SiGe ends, before relaxing and in one cell of its face, in SiGe, SiGe at 2.0 Å"], "other_endings": [], "bonding": "shortest distance across 1.60 Å (Si–O, the film's atom first); contacts within 1.17 times their covalent radii and 0.7 Å of both atoms' shortest: Si–O 4.7 per nm² at 1.60–1.64 Å, Ge–Ag 7.9 per nm² at 2.49–3.03 Å", "structure": {"cell_A": [[0.0, 6.687, 0.0], [-9.457, 0.0, 0.0], [0.0, 0.0, 60.48]], "symbols": "Ag Ag Ag O O Ag Ag Ag Ag O O Ag Ag Ag Ag O O Ag Ag Ag Ag O O Ag Ag Ag Ag O O Ag Ag Ag Ag O O Ag Ag Ag Ag O O Ag Ag Ag Ag O O Ag Ag Ag Ag O O Ag Ag Ag Ag O O Ag Ag Ag Ag O O Ag Ag Ag Ag O O Ag Ag Ag Ag O O Ag Ag Ag Ag O O Ag Ge Si Ge Si Ge Si Ge Si Ge Si Ge Si Ge Si Ge Si Ge Si Ge Si Ge Si Ge Si H H Ge Si Ge Si Ge Si Ge Si Ge Si Ge Si Ge Si Ge Si Ge Si Ge Si Ge Si Ge Si H H Ge Si Ge Si Ge Si Ge Si Ge Si Ge Si Ge Si Ge Si Ge Si Ge Si Ge Si Ge Si H H", "substrate_atoms": 84, "positions_from_the_learned_potential_A": [[-2.58, 0.01, 7.29], [-0.88, 1.83, 8.24], [-0.87, 4.88, 8.23], [-4.64, 0.02, 7.96], [-2.2, 3.36, 8.05], [-3.38, 3.36, 9.71], [-3.72, 0.01, 9.87], [-1.14, 5.02, 11.42], [-1.14, 1.69, 11.41], [-4.64, 3.36, 11.36], [-2.35, 0.01, 11.44], [-3.55, 0.0, 13.09], [-3.55, 3.34, 13.09], [-1.18, 1.67, 14.76], [-1.18, 5.02, 14.76], [-4.73, 0.0, 14.76], [-2.36, 3.34, 14.76], [-3.55, 3.34, 16.44], [-3.55, 0.0, 16.44], [-1.18, 5.02, 18.11], [-1.18, 1.67, 18.11], [-4.73, 3.34, 18.11], [-2.36, 0.0, 18.11], [-3.55, 0.0, 19.78], [-3.55, 3.34, 19.78], [-1.18, 1.67, 21.45], [-1.18, 5.02, 21.45], [-4.73, 0.0, 21.45], [-2.36, 3.34, 21.45], [-3.55, 3.34, 23.12], [-3.55, 0.0, 23.12], [-1.38, 4.94, 24.54], [-1.21, 1.65, 24.81], [-4.65, 3.32, 24.83], [-2.48, 0.05, 24.84], [-4.13, 0.2, 26.23], [-4.75, 2.98, 27.02], [-1.92, 6.66, 28.06], [-1.95, 3.39, 27.58], [-6.37, 5.91, 28.91], [-2.82, 1.77, 28.81], [-4.27, 5.29, 28.51], [-7.31, 0.01, 7.29], [-5.61, 1.83, 8.24], [-5.6, 4.88, 8.23], [-9.36, 0.02, 7.96], [-6.93, 3.36, 8.05], [-8.11, 3.36, 9.71], [-8.45, 0.01, 9.87], [-5.87, 5.02, 11.42], [-5.86, 1.69, 11.41], [-9.37, 3.36, 11.36], [-7.08, 0.01, 11.44], [-8.28, 0.0, 13.09], [-8.28, 3.34, 13.09], [-5.91, 1.67, 14.76], [-5.91, 5.02, 14.76], [0.0, 0.0, 14.76], [-7.09, 3.34, 14.76], [-8.28, 3.34, 16.44], [-8.28, 0.0, 16.44], [-5.91, 5.02, 18.11], [-5.91, 1.67, 18.11], [0.0, 3.34, 18.11], [-7.09, 0.0, 18.11], [-8.28, 0.0, 19.78], [-8.28, 3.34, 19.78], [-5.91, 1.67, 21.45], [-5.91, 5.02, 21.45], [0.0, 0.0, 21.45], [-7.09, 3.34, 21.45], [-8.28, 3.34, 23.12], [-8.28, 0.0, 23.12], [-5.9, 4.98, 24.8], [-5.9, 1.61, 24.53], [-0.03, 3.33, 24.76], [-7.18, 6.62, 24.89], [-8.76, 6.05, 26.24], [-7.79, 3.06, 26.07], [-6.57, 0.95, 27.39], [-6.9, 3.67, 28.57], [-1.08, 5.16, 26.89], [-9.1, 3.71, 29.07], [-9.17, 1.63, 28.09], [-5.84, 5.62, 51.95], [-3.48, 5.62, 51.96], [-5.85, 2.29, 50.0], [-6.63, 0.04, 50.0], [-5.85, 5.63, 48.03], [-6.63, 3.39, 48.03], [-5.84, 2.29, 46.06], [-6.62, 0.04, 46.06], [-5.84, 5.63, 44.09], [-6.62, 3.39, 44.09], [-9.0, 0.06, 42.11], [-6.62, 0.04, 42.11], [-5.84, 5.63, 40.14], [-6.62, 3.39, 40.14], [-5.84, 2.29, 38.16], [-6.62, 0.04, 38.16], [-5.84, 5.63, 36.19], [-6.62, 3.39, 36.19], [-5.85, 2.28, 34.21], [-6.62, 0.03, 34.21], [-5.86, 5.61, 32.24], [-6.62, 3.35, 32.19], [-5.78, 2.2, 30.26], [-6.75, 0.01, 30.29], [-6.36, 6.37, 53.19], [-2.95, 4.89, 53.15], [-2.68, 1.16, 51.95], [-0.32, 1.17, 51.96], [-2.7, 4.52, 50.0], [-3.47, 2.27, 50.0], [-2.7, 1.17, 48.03], [-3.47, 5.62, 48.03], [-2.69, 4.52, 46.06], [-3.47, 2.27, 46.06], [-2.69, 1.17, 44.09], [-3.47, 5.62, 44.09], [-5.84, 2.29, 42.11], [-3.47, 2.27, 42.11], [-2.69, 1.17, 40.14], [-3.47, 5.62, 40.14], [-2.69, 4.52, 38.16], [-3.47, 2.27, 38.16], [-2.69, 1.17, 36.19], [-3.47, 5.62, 36.19], [-2.69, 4.52, 34.22], [-3.47, 2.27, 34.21], [-2.68, 1.18, 32.24], [-3.48, 5.63, 32.25], [-2.68, 4.56, 30.31], [-3.41, 2.31, 30.24], [-3.21, 1.91, 53.19], [-9.26, 0.43, 53.15], [-8.99, 3.39, 51.95], [-6.63, 3.4, 51.96], [-9.0, 0.06, 50.0], [-0.32, 4.5, 50.0], [-9.0, 3.4, 48.03], [-0.32, 1.16, 48.03], [-9.0, 0.06, 46.06], [-0.32, 4.5, 46.06], [-9.0, 3.4, 44.09], [-0.32, 1.16, 44.09], [-2.69, 4.52, 42.11], [-0.32, 4.5, 42.11], [-9.0, 3.4, 40.14], [-0.32, 1.16, 40.14], [-9.0, 0.06, 38.16], [-0.32, 4.5, 38.16], [-9.0, 3.4, 36.19], [-0.32, 1.16, 36.19], [-9.0, 0.07, 34.2], [-0.31, 4.51, 34.23], [-9.0, 3.43, 32.26], [-0.32, 1.19, 32.22], [-9.11, 0.15, 30.2], [-0.29, 4.55, 30.27], [-0.06, 4.14, 53.19], [-6.1, 2.66, 53.15]], "relaxed_positions_A": [[-2.58, 0.01, 7.29], [-0.88, 1.83, 8.24], [-0.87, 4.88, 8.23], [-4.64, 0.02, 7.96], [-2.2, 3.36, 8.05], [-3.38, 3.36, 9.71], [-3.72, 0.01, 9.87], [-1.14, 5.02, 11.42], [-1.14, 1.69, 11.41], [-4.64, 3.36, 11.36], [-2.35, 0.01, 11.44], [-3.55, 0.0, 13.09], [-3.55, 3.34, 13.09], [-1.18, 1.67, 14.76], [-1.18, 5.02, 14.76], [-4.73, 0.0, 14.76], [-2.36, 3.34, 14.76], [-3.55, 3.34, 16.44], [-3.55, 0.0, 16.44], [-1.18, 5.02, 18.11], [-1.18, 1.67, 18.11], [-4.73, 3.34, 18.11], [-2.36, 0.0, 18.11], [-3.55, 0.0, 19.78], [-3.55, 3.34, 19.78], [-1.18, 1.67, 21.45], [-1.18, 5.02, 21.45], [-4.73, 0.0, 21.45], [-2.36, 3.34, 21.45], [-3.55, 3.34, 23.12], [-3.55, 0.0, 23.12], [-1.44, 4.91, 24.55], [-1.23, 1.63, 24.85], [-4.64, 3.35, 24.84], [-2.52, 0.04, 24.87], [-4.11, 0.16, 26.33], [-4.79, 2.96, 27.03], [-1.89, 6.54, 28.16], [-1.98, 3.27, 27.41], [-6.39, 5.94, 28.82], [-2.9, 1.72, 28.72], [-4.32, 5.23, 28.61], [-7.31, 0.01, 7.29], [-5.61, 1.83, 8.24], [-5.6, 4.88, 8.23], [-9.36, 0.02, 7.96], [-6.93, 3.36, 8.05], [-8.11, 3.36, 9.71], [-8.45, 0.01, 9.87], [-5.87, 5.02, 11.42], [-5.86, 1.69, 11.41], [-9.37, 3.36, 11.36], [-7.08, 0.01, 11.44], [-8.28, 0.0, 13.09], [-8.28, 3.34, 13.09], [-5.91, 1.67, 14.76], [-5.91, 5.02, 14.76], [0.0, 0.0, 14.76], [-7.09, 3.34, 14.76], [-8.28, 3.34, 16.44], [-8.28, 0.0, 16.44], [-5.91, 5.02, 18.11], [-5.91, 1.67, 18.11], [0.0, 3.34, 18.11], [-7.09, 0.0, 18.11], [-8.28, 0.0, 19.78], [-8.28, 3.34, 19.78], [-5.91, 1.67, 21.45], [-5.91, 5.02, 21.45], [0.0, 0.0, 21.45], [-7.09, 3.34, 21.45], [-8.28, 3.34, 23.12], [-8.28, 0.0, 23.12], [-5.88, 5.0, 24.82], [-5.82, 1.59, 24.51], [-0.05, 3.3, 24.74], [-7.17, 6.63, 24.89], [-8.75, 5.95, 26.22], [-7.76, 3.09, 26.02], [-6.63, 0.94, 27.31], [-6.93, 3.67, 28.55], [-1.1, 5.09, 26.85], [-9.09, 3.7, 29.01], [-9.23, 1.62, 28.02], [-5.86, 5.68, 51.89], [-3.5, 5.68, 51.91], [-5.88, 2.35, 49.95], [-6.65, 0.1, 49.95], [-5.87, 5.69, 47.97], [-6.65, 3.45, 47.98], [-5.87, 2.35, 46.01], [-6.65, 0.1, 46.0], [-5.87, 5.69, 44.03], [-6.65, 3.45, 44.03], [-9.02, 0.12, 42.06], [-6.65, 0.1, 42.06], [-5.87, 5.69, 40.08], [-6.65, 3.45, 40.08], [-5.87, 2.35, 38.11], [-6.65, 0.1, 38.11], [-5.87, 5.69, 36.14], [-6.65, 3.45, 36.14], [-5.86, 2.32, 34.17], [-6.65, 0.08, 34.15], [-5.87, 5.65, 32.18], [-6.64, 3.4, 32.17], [-5.78, 2.2, 30.27], [-6.76, 0.04, 30.21], [-6.39, 6.43, 53.13], [-2.98, 4.95, 53.1], [-2.71, 1.22, 51.89], [-0.35, 1.23, 51.91], [-2.72, 4.58, 49.95], [-3.5, 2.33, 49.95], [-2.72, 1.23, 47.97], [-3.5, 5.68, 47.98], [-2.72, 4.58, 46.01], [-3.5, 2.33, 46.0], [-2.72, 1.23, 44.03], [-3.5, 5.68, 44.03], [-5.87, 2.35, 42.06], [-3.5, 2.33, 42.06], [-2.72, 1.23, 40.08], [-3.5, 5.68, 40.08], [-2.72, 4.58, 38.11], [-3.5, 2.33, 38.11], [-2.72, 1.23, 36.14], [-3.5, 5.68, 36.14], [-2.71, 4.57, 34.18], [-3.5, 2.33, 34.15], [-2.71, 1.22, 32.19], [-3.49, 5.67, 32.2], [-2.63, 4.53, 30.31], [-3.43, 2.31, 30.15], [-3.24, 1.97, 53.13], [-9.28, 0.49, 53.1], [-9.02, 3.45, 51.89], [-6.65, 3.46, 51.91], [-9.03, 0.12, 49.95], [-0.35, 4.56, 49.95], [-9.03, 3.46, 47.97], [-0.35, 1.22, 47.98], [-9.02, 0.12, 46.01], [-0.34, 4.56, 46.0], [-9.02, 3.46, 44.03], [-0.34, 1.22, 44.03], [-2.72, 4.58, 42.06], [-0.34, 4.56, 42.06], [-9.02, 3.46, 40.08], [-0.34, 1.22, 40.08], [-9.02, 0.12, 38.11], [-0.34, 4.56, 38.11], [-9.02, 3.46, 36.14], [-0.34, 1.22, 36.14], [-9.02, 0.12, 34.16], [-0.34, 4.57, 34.18], [-9.01, 3.47, 32.23], [-0.34, 1.22, 32.17], [-9.11, 0.16, 30.16], [-0.27, 4.56, 30.21], [-0.08, 4.2, 53.13], [-6.13, 2.72, 53.1]], "largest_force_eV_per_A": 0.027}, "notes_on_the_results": {"known_limit": "An outer plane is only partly filled on Ag₂O(110) (which keeps Ag of a plane of Ag₂). Such a face's bare levels may be far from a real surface's, and so may the line-up where the crystals hardly bond. The comparison with measurements didn't count these among its partly filled polar planes. Our DFT code often warns that a k-mesh, which is shifted off Γ, lacks the crystal's symmetry. For 107 bulk crystals with that warning, the HSE06 gaps were within 0.1 eV of VASP's. Its effect on the slabs is untested. A slab of diamond, Si, Ge or a Si–Ge alloy has its far face, away from the interface, capped with hydrogen, which the counts of atoms include.", "warnings": ["Alone, the slab of SiGe has states deep in its gap, as a face that isn't fully reconstructed does. Its bare levels, the dipole and the work may therefore be far from a real surface's.", "In r²SCAN's narrower gaps the two crystals' bands overlap, so charge that passes between them may make the offsets too small.", "The joined cell has rearranged, moving an atom of Ag in Ag₂O by 2.6 Å, and another search could end elsewhere.", "Alone, the slab of Ag₂O has rearranged, moving an atom of Ag by 2.1 Å. Its bare levels are that slab's, and the work is measured against it."]}, "run_times": ["structure search with the learned potential PET-MAD and D3 (162 atoms): 388 s on 16 vCPUs (Intel Xeon).", "r²SCAN+rVV10 potentials and edges of a bulk crystal in our DFT code, 2 runs (2 to 6 atoms): 3 to 4 s each on 16 vCPUs (AMD EPYC).", "HSE06 band edges of a bulk crystal in our DFT code, 2 runs (2 to 6 atoms): 4 to 6 s each on 16 vCPUs (AMD EPYC).", "r²SCAN+rVV10 relaxation of a slab in our DFT code, 3 runs (78 to 162 atoms): 68 to 1,015 s each on 16 vCPUs (AMD EPYC, Intel Xeon).", "r²SCAN+rVV10 single point of a slab in our DFT code, 3 runs (78 to 162 atoms): 33 to 338 s each on 16 vCPUs (AMD EPYC)."]}